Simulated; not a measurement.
{"formula": "Fr2LiAlP2", "space_group": "Ibam", "property": "effective masses", "method": {"name": "r²SCAN+rVV10 without spin–orbit coupling or phonons, as the bare bands' conductivity masses, averaged over each edge's carriers at 300 K", "program": "The DFT code and BoltzTraP2 26.3.1", "known_error": "In our tests against HSE06 with spin–orbit coupling, r²SCAN's mean masses were 8% off for the electrons of 12 semiconductors and 13% off for the holes of nine, which were mostly too light."}, "notes": ["The layers lie in the ac plane.", "A carrier's mass is the harmonic mean over directions.", "The distance to the next band is the least at one k-point, among the states within 0.1 eV of the edge.", "Values are capped at 50 mₑ. A heavier mass is only rough, and the interpolation's noise can make it far too light.", "Coordinates of k are in the reciprocal axes of the conventional cell.", "The remaining notes are on the crystal's structure and ground state.", "Nearly all the compounds of Fr from which the hull is built are copies of like elements' compounds, so a missing competing phase is likelier than usual.", "The gap in r²SCAN+rVV10 is typically 20 to 30% too narrow, by our tests."], "structure": {"cell": {"a": 6.263, "b": 17.521, "c": 6.166}, "sites": [["Fr", "8j", 0.2285, 0.1709, 0], ["Li", "4a", 0, 0, 0.25], ["Al", "4b", 0.5, 0, 0.25], ["P", "8j", 0.2192, 0.4276, 0]], "relaxed_in": "r²SCAN+rVV10", "starting_structure": "a guess, made by putting other elements into another crystal's structure, with its cell estimated from like compounds, by learned potentials and a fit to DFT's volumes"}, "values": {"electron_mass_mₑ": 0.27, "electron_masses_by_direction_mₑ": {"along c": 0.23, "along a": 0.25, "along b": 0.38}, "electron_mass_within_layers_mₑ": 0.24, "electron_density_of_states_mass_mₑ": 0.27, "effective_density_of_conduction_states_at_300_K_per_cm3": 3.5e+18, "conduction_bottom_at": "Γ", "distance_to_the_next_conduction_band_eV": 0.05, "hole_mass_mₑ": 2.6, "hole_masses_by_direction_mₑ": {"along a": 1.3, "along c": 2.6, "along b": "over 50"}, "hole_mass_within_layers_mₑ": 1.7, "hole_density_of_states_mass_mₑ": 5.1, "effective_density_of_valence_states_at_300_K_per_cm3": 2.9e+20, "valence_top_at": "near k = (0.43, 0.11, 0)", "distance_to_the_next_valence_band_eV": 0.32}, "ground_state": {"method": "r²SCAN+rVV10", "program": "dft", "energy_above_hull_meV_per_atom": 0, "magnetic_order": "none"}, "notes_on_the_results": {"notes": ["Holes, whose edge lies at a point near k = (0.43, 0.11, 0): 1.30 mₑ along a, 2.64 along c and 120 along b, with a harmonic mean of 2.60. Within the layers the mass runs from 1.30 mₑ along a to 2.64 along c, with a harmonic mean of 1.74. Their density-of-states mass, with all bands and valleys, is 5.09 mₑ. At the edge's own wavevector, the next band lies 0.55 eV lower. Among the states within 0.1 eV of the edge, that vertical distance falls to about 0.32 eV."]}, "run_times": {"this_property": ["r²SCAN+rVV10 single point with band energies, 6 runs (12 atoms, 32 k-points): from 11 s (bands at 32 k-points) to 45 s (bands at 320 k-points) on 16 vCPUs (Intel Xeon), summing to 3.3 min.", "r²SCAN+rVV10 single point with band energies (12 atoms, 32 k-points, bands at 1 k-point): 32 s on 4 vCPUs (Intel Xeon).", "BoltzTraP2, band interpolation and Boltzmann transport (12 atoms, 6 bands, 727 irreducible k-points): 12 s on 4 vCPUs (AMD EPYC).", "Together these used 56 vCPU-minutes."]}}